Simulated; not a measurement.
{"formula": "Ga4B6O15", "space_group": "R3", "property": "phonon spectrum", "method": {"name": "harmonic phonons by finite displacements in r²SCAN", "program": "The DFT code for the forces and phonopy 4.13 for the interpolation, with our own scripts for the force constants and sums", "known_error": "In our tests of r²SCAN on insulators without moments, the highest optical frequency at Γ, without any longitudinal shift, was typically 1.3% from the measured one (91 crystals) and the entropy at 298 K 1.2% (62), with nine in ten within about 6 and 4%, but one soft polar mode was 30% too low."}, "notes": ["The force constants are from frozen waves at 4 distinct wavevectors, on a superlattice that is at least 13 Å across.", "The LO–TO splitting is from Born charges and ε∞ found by perturbation theory with r²SCAN.", "The optical frequencies at Γ are without the shift of the longitudinal modes.", "The sums over the modes are given whether or not the crystal survives to each temperature, and leave out anharmonicity and thermal expansion.", "An instability between the calculated wavevectors could be missed, as could a weak one to a uniform strain.", "The Debye temperature is that of a Debye spectrum with the same mean frequency, and can lie far from the usual one, which rests on the sound waves.", "The dispersion's lines are in the reciprocal axes of the conventional cell, and run from Γ up to the wave that doubles the primitive cell. A point with * is interpolated, which is least sure for the lowest branches, and can make a real mode imaginary. At ζ = 0 the longitudinal modes have their shift for that direction.", "Wavevectors q are in the reciprocal axes of the conventional cell. After ≡ comes the shortest equivalent one.", "The remaining notes are on the crystal's structure and ground state.", "The gap in r²SCAN is typically 20 to 30% too narrow, by our tests."], "values": {"has_imaginary_modes": false, "highest_frequency_cm-1": 1462, "optical_frequencies_at_gamma_cm-1": [144, 144, 150, 156, 169, 169, 177, 211, 211, 223, 238, 238, 242, 256, 256, 278, 278, 281, 286, 307, 307, 320, 328, 328, 349, 359, 359, 383, 384, 384, 402, 402, 449, 490, 490, 493, 526, 537, 537, 584, 586, 586, 654, 659, 659, 669, 669, 679, 705, 705, 726, 728, 728, 740, 887, 887, 889, 996, 1023, 1023, 1217, 1218, 1218, 1231, 1248, 1248, 1322, 1322, 1341, 1341, 1356, 1393], "highest_longitudinal_frequency_at_gamma_cm-1": 1462, "frequencies_at_zone_boundary_cm-1": {"q = (0, 1/2, 1) ≡ (1/2, 1/2, 0)": [58, 104, 118, 134, 138, 148, 151, 158, 175, 181, 201, 208, 214, 219, 225, 249, 253, 269, 274, 286, 294, 298, 304, 313, 314, 324, 329, 347, 349, 367, 372, 377, 395, 399, 416, 461, 474, 504, 510, 530, 554, 558, 571, 571, 590, 655, 658, 661, 665, 674, 680, 704, 717, 725, 730, 742, 744, 887, 890, 892, 1003, 1013, 1022, 1209, 1215, 1230, 1240, 1248, 1281, 1313, 1320, 1341, 1366, 1394, 1414], "q = (1/2, 0, 1/2)": [99, 105, 126, 131, 142, 153, 162, 173, 178, 195, 197, 210, 215, 224, 227, 238, 247, 258, 260, 279, 285, 290, 299, 311, 326, 332, 338, 343, 353, 360, 368, 384, 389, 398, 411, 457, 486, 499, 522, 542, 548, 550, 561, 568, 574, 654, 660, 661, 673, 679, 684, 710, 720, 726, 730, 732, 736, 882, 891, 899, 1008, 1014, 1024, 1212, 1222, 1235, 1240, 1246, 1281, 1322, 1331, 1341, 1368, 1392, 1440], "q = (0, 0, 3/2) ≡ (0, 1, 1/2)": [115, 123, 123, 138, 138, 154, 164, 164, 191, 191, 197, 209, 209, 212, 226, 226, 242, 263, 263, 276, 284, 305, 305, 310, 327, 327, 349, 350, 350, 370, 370, 375, 395, 401, 401, 457, 483, 483, 530, 530, 535, 556, 566, 566, 569, 654, 654, 665, 679, 679, 688, 720, 720, 722, 732, 733, 733, 872, 897, 897, 1010, 1010, 1030, 1217, 1217, 1235, 1237, 1237, 1278, 1330, 1330, 1361, 1377, 1395, 1395]}, "dispersion_cm-1": {"(ζ, 0, 0)": {"ζ = 0": [0, 0, 0, 144, 146, 150, 156, 169, 171, 177, 211, 212, 223, 238, 239, 242, 256, 256, 278, 281, 286, 293, 307, 310, 320, 328, 331, 349, 359, 383, 384, 384, 400, 402, 409, 449, 490, 493, 496, 526, 537, 540, 584, 586, 586, 654, 659, 666, 669, 673, 679, 705, 716, 726, 728, 740, 749, 887, 888, 889, 996, 1023, 1023, 1217, 1218, 1222, 1231, 1248, 1284, 1322, 1324, 1341, 1356, 1393, 1414], "ζ = 3/4*": [78, 95, 110, 128, 138, 146, 155, 164, 174, 178, 200, 210, 215, 220, 236, 240, 257, 265, 274, 284, 293, 301, 305, 311, 319, 325, 328, 346, 354, 357, 374, 381, 393, 404, 409, 465, 472, 504, 515, 526, 552, 558, 569, 575, 590, 655, 658, 661, 665, 672, 680, 704, 718, 725, 731, 742, 743, 886, 891, 892, 1003, 1014, 1022, 1209, 1215, 1231, 1240, 1251, 1278, 1314, 1319, 1343, 1366, 1392, 1414], "ζ = 3/2": [58, 104, 118, 134, 138, 148, 151, 158, 175, 181, 201, 208, 214, 219, 225, 249, 253, 269, 274, 286, 294, 298, 304, 313, 314, 324, 329, 347, 349, 367, 372, 377, 395, 399, 416, 461, 474, 504, 510, 530, 554, 558, 571, 571, 590, 655, 658, 661, 665, 674, 680, 704, 717, 725, 730, 742, 744, 887, 890, 892, 1003, 1013, 1022, 1209, 1215, 1230, 1240, 1248, 1281, 1313, 1320, 1341, 1366, 1394, 1414]}, "(ζ, ζ, 0)": {"ζ = 0": [0, 0, 0, 144, 146, 150, 156, 169, 171, 177, 211, 212, 223, 238, 239, 242, 256, 256, 278, 281, 286, 293, 307, 310, 320, 328, 331, 349, 359, 383, 384, 384, 400, 402, 409, 449, 490, 493, 496, 526, 537, 540, 584, 586, 586, 654, 659, 666, 669, 673, 679, 705, 716, 726, 728, 740, 749, 887, 888, 889, 996, 1023, 1023, 1217, 1218, 1222, 1231, 1248, 1284, 1322, 1324, 1341, 1356, 1393, 1414], "ζ = 1/3*": [50, 83, 101, 132, 146, 148, 152, 170, 173, 177, 203, 210, 213, 226, 233, 248, 254, 261, 277, 285, 295, 296, 301, 309, 319, 326, 328, 351, 355, 365, 374, 380, 395, 400, 414, 459, 476, 501, 509, 528, 549, 552, 575, 577, 590, 655, 658, 662, 666, 673, 680, 704, 717, 724, 730, 742, 746, 887, 890, 891, 1001, 1016, 1022, 1210, 1216, 1230, 1237, 1249, 1283, 1315, 1322, 1340, 1365, 1393, 1415], "ζ = 1/2": [58, 104, 118, 134, 138, 148, 151, 158, 175, 181, 201, 208, 214, 219, 225, 249, 253, 269, 274, 286, 294, 298, 304, 313, 314, 324, 329, 347, 349, 367, 372, 377, 395, 399, 416, 461, 474, 504, 510, 530, 554, 558, 571, 571, 590, 655, 658, 661, 665, 674, 680, 704, 717, 725, 730, 742, 744, 887, 890, 892, 1003, 1013, 1022, 1209, 1215, 1230, 1240, 1248, 1281, 1313, 1320, 1341, 1366, 1394, 1414]}, "(0, 0, ζ)": {"ζ = 0": [0, 0, 0, 144, 144, 151, 157, 169, 169, 177, 211, 211, 223, 238, 238, 244, 256, 256, 278, 278, 281, 306, 307, 307, 321, 328, 328, 354, 359, 359, 384, 384, 402, 402, 418, 451, 490, 490, 506, 526, 537, 537, 586, 586, 586, 654, 659, 659, 669, 669, 698, 705, 705, 726, 728, 728, 744, 887, 887, 890, 1013, 1023, 1023, 1218, 1218, 1221, 1248, 1248, 1322, 1322, 1324, 1341, 1341, 1382, 1462], "ζ = 3/4*": [105, 114, 114, 132, 140, 147, 154, 161, 177, 181, 197, 200, 216, 234, 235, 236, 252, 263, 270, 290, 293, 295, 302, 303, 318, 327, 334, 340, 353, 360, 369, 376, 383, 406, 409, 466, 476, 504, 527, 534, 550, 557, 561, 574, 580, 657, 659, 660, 667, 679, 681, 700, 717, 727, 733, 738, 740, 889, 891, 894, 1010, 1014, 1018, 1209, 1211, 1234, 1243, 1261, 1275, 1317, 1320, 1335, 1370, 1408, 1417], "ζ = 3/2": [115, 123, 123, 138, 138, 154, 164, 164, 191, 191, 197, 209, 209, 212, 226, 226, 242, 263, 263, 276, 284, 305, 305, 310, 327, 327, 349, 350, 350, 370, 370, 375, 395, 401, 401, 457, 483, 483, 530, 530, 535, 556, 566, 566, 569, 654, 654, 665, 679, 679, 688, 720, 720, 722, 732, 733, 733, 872, 897, 897, 1010, 1010, 1030, 1217, 1217, 1235, 1237, 1237, 1278, 1330, 1330, 1361, 1377, 1395, 1395]}}, "density_of_states": {"bin_width_cm-1": 100, "percent_of_modes": [2, 12, 15, 15, 6, 10, 8, 8, 4, 0, 4, 0, 8, 7, 1]}, "mean_frequency_cm-1": 586, "mean_frequency_by_element_cm-1": {"Ga": 243, "B": 898, "O": 553}, "debye_temperature_of_the_mean_frequency_K": 1125, "widest_gap_cm-1": 178, "branch_groups": [{"branches": 35, "range_cm-1": [0, 418], "kinetic_energy_percent": {"O": 59, "Ga": 32}}, {"branches": 10, "range_cm-1": [449, 591], "kinetic_energy_percent": {"O": 80, "B": 14}}, {"branches": 12, "range_cm-1": [653, 749], "kinetic_energy_percent": {"O": 59, "B": 39}}, {"branches": 3, "range_cm-1": [872, 902], "kinetic_energy_percent": {"O": 89}}, {"branches": 3, "range_cm-1": [996, 1030], "kinetic_energy_percent": {"O": 94}}, {"branches": 12, "range_cm-1": [1208, 1462], "kinetic_energy_percent": {"B": 70, "O": 30}}], "zero_point_energy_meV_per_atom": 109.0, "vibrational_free_energy_meV_per_atom": {"50 K": 109, "100 K": 108, "200 K": 103, "298 K": 93, "600 K": 32, "1000 K": -96}, "vibrational_entropy_J_per_K_mol_atoms": {"50 K": 0.5, "100 K": 2.4, "200 K": 7.7, "298 K": 12.7, "600 K": 25.1, "1000 K": 36.3}, "isochoric_heat_capacity_J_per_K_mol_atoms": {"50 K": 1.3, "100 K": 4.8, "200 K": 10.6, "298 K": 14.5, "600 K": 20.5, "1000 K": 23.0}, "isochoric_specific_heat_at_298_K_J_per_g_K": 0.623, "mean_on_site_force_constant_N_per_m": {"Ga": 313, "B": 622, "O": 390}, "rms_displacement_along_one_axis_at_298_K_Å": {"Ga": 0.066, "B": 0.073, "O": 0.079}, "rms_displacement_along_one_axis_at_0_K_Å": {"Ga": 0.036, "B": 0.052, "O": 0.053}, "rms_displacement_by_axis_at_298_K_Å": {"Ga": {"c": 0.06, "perpendicular to c": 0.069}, "B": {"c": 0.062, "perpendicular to c": 0.078}, "O": {"c": 0.068, "perpendicular to c": 0.085}}}, "structure": {"cell": {"a": 11.854, "c": 6.572}, "sites": [["Ga", "3a", 0, 0, 0], ["Ga", "9b", 0.0283, 0.7707, 0.0593], ["B", "9b", 0.1832, 0.0448, 0.3174], ["B", "9b", 0.1953, 0.725, 0.3241], ["O", "9b", 0.0538, 0.1528, 0.1888], ["O", "9b", 0.0717, 0.6842, 0.2629], ["O", "9b", 0.1542, 0.1201, 0.8558], ["O", "9b", 0.1614, 0.0337, 0.5264], ["O", "9b", 0.1779, 0.7968, 0.9006]], "relaxed_in": "r²SCAN", "starting_structure": "a guess, made by putting other elements into another crystal's structure, and relaxing or resizing it with learned potentials"}, "ground_state": {"method": "r²SCAN", "program": "dft", "energy_above_hull_meV_per_atom": 29, "magnetic_order": "none"}, "notes_on_the_results": {"notes": ["The zone's boundary is listed only where a wave doubles the cell. The softest mode there has 52% of its kinetic energy on Ga and 39% on O, and moves the atoms mostly perpendicular to c."]}, "run_times": {"this_property": ["r²SCAN single point, 51 runs (25 atoms, 32 k-points): 13 to 21 s each on 4 vCPUs (AMD EPYC), summing to 16 min.", "r²SCAN single point, 175 runs (50 atoms, 16 k-points): 9 to 18 s each on 16 vCPUs (AMD EPYC), summing to 37 min.", "r²SCAN DFPT permittivity and Born charges with their ground state (25 atoms, 32 k-points, further k-points of its own for the field's response): 13 s on 16 vCPUs (AMD EPYC).", "phonopy, phonon spectrum and thermal properties from given force constants (25 atoms): 44 s on 4 vCPUs (Intel Xeon).", "phonopy, phonon density of states from given force constants (25 atoms): 19 s on 4 vCPUs (Intel Xeon).", "phonopy, phonon dispersion from given force constants (25 atoms): 2 s on 4 vCPUs (Intel Xeon).", "Together these used 11 vCPU-hours."]}}